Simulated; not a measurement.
{"title": "Diffusion of Ni through Mo₂C, as an interstitial", "series": ["Guests in Mo₂C, between the sites", "Ni in conducting carbides, between the sites"], "method": "Plane-wave PAW DFT in our DFT code, in a neutral periodic cell of the ideal crystal, of fixed size, at 0 K, with no zero-point energy or spin–orbit coupling. The learned potential PET-OMat-S 1.0 proposed starting structures, and gives none of the values. r²SCAN relaxed them with quicker settings: a 2×2×2 k-mesh, a smearing of 0.2 eV, coarser grids, larger cores for a host's late metals, and plane waves that fade out around 390 eV. r²SCAN's energies are single points at those structures, on a 6×6×5 mesh (interpolated from a coarser one) with that cutoff at 510 eV and a search for lower electronic and magnetic states, and are extrapolated from a smearing of 0.1 eV to none. PBEsol, RPBE and optB86b-vdW gave single points on the coarse mesh, with spin only where r²SCAN has moments and with those structures stretched to each one's own lattice, and take r²SCAN's correction for the mesh. HSE06 did likewise at r²SCAN's lattice, for r²SCAN's lowest form and highest saddle alone, though a hybrid on so coarse a mesh is unreliable in a conductor.", "search": "The potential found 10 forms and tried 50 paths between them. r²SCAN then made 15 relaxations, screened the saddles that could matter by single points, and made 4 climbing-image elastic bands, from bent starts. No saddle's vibrations were calculated. The search lets the guest push out a host atom that stays near, but adds no other defect to the ideal crystal. This is diffusion through the perfect lattice, while in a real film grain boundaries are often much faster.", "definitions": "The migration barrier is the highest saddle of the lowest path found on which the guest can travel without end, over the defect's lowest form. The highest saddle over the guest's own element is the solution energy plus the barrier. The guest comes from face-centred cubic Ni, whose atoms' moments, in μB, are 0.7 in r²SCAN, 0.6 in PBEsol, 0.7 in RPBE and 0.6 in optB86b-vdW. The host's formation energy takes its carbon from diamond. A relaxation volume is by how much the defect would swell the crystal at a fixed shape (which the bulk modulus also assumes), and directions are on the conventional cell's three axes.", "known_errors": "Interstitials' barriers in compounds haven't been checked against measurements. In tests, a final mesh 1.6 times as dense moved 9 barriers by 0.01 eV on average (0.4% of their size, and 0.03 eV at most), and 21 vacancies' formation energies by 0.03 eV on average (1.4% of their size, and 0.13 eV at most). Cells of twice the size moved 14 barriers by 0.09 eV on average (3.0% of their size, and 0.39 eV at most), and 12 vacancies' formation energies by 0.07 eV on average (2.3% of their size, and 0.29 eV at most). VASP in our DFT code's place moved 7 barriers by 0.01 eV on average (0.3% of their size, and 0.02 eV at most), and 4 vacancies' formation energies by 0.01 eV on average (0.3% of their size, and 0.02 eV at most). The search can miss a lower path or form. Of 53 routes that a test searched again, twice as hard and with other potentials, 4 ended with a saddle or a resting form over 0.1 eV lower, and 2 with one that much higher, by up to 23% of the barrier. ", "host": {"name": "Mo₂C", "structure": "anti-α-PbO₂ type", "space_group": "Pbcn (60)", "r²SCAN lattice constants, Å": [4.725, 6.052, 5.209], "r²SCAN bulk modulus, GPa": 308, "supercell": "144 sites, at least 12.05 Å from their images", "formation energy, eV per atom": {"r²SCAN": -0.17, "PBEsol": -0.2, "RPBE": -0.18, "optB86b-vdW": -0.19}, "r²SCAN mean Bader charges, e": {"Mo": 0.8, "C": -1.61}, "r²SCAN chemical potentials, in eV from the pure elements'": {"Mo-rich": {"Mo": 0.0, "C": -0.51}, "C-rich": {"Mo": -0.25, "C": 0.0}}}, "values": {"migration barrier, eV": {"r²SCAN": 1.44, "PBEsol": 1.6, "RPBE": 1.49, "optB86b-vdW": 1.57, "HSE06": 1.45}, "solution energy, eV": {"r²SCAN": 3.13, "PBEsol": 3.1, "RPBE": 3.18, "optB86b-vdW": 3.01}, "highest saddle over the guest's own element, eV": {"r²SCAN": 4.57, "PBEsol": 4.71, "RPBE": 4.66, "optB86b-vdW": 4.58}, "directions": "That barrier is for travel within the (0 1 0) plane or any equivalent.", "migration barrier in all three dimensions, eV": {"r²SCAN": 1.59, "PBEsol": 1.7, "RPBE": 1.53, "optB86b-vdW": 1.64}, "agreement": "r²SCAN, PBEsol, RPBE and optB86b-vdW put the migration barrier from 1.44 to 1.60 eV, a spread of 11% of r²SCAN's value."}, "rates": {"about": "Each is log₁₀ of a rate in s⁻¹, as ν exp(−E/kT) with that functional's energy. ν is 3.1 THz, the frequency in a sine-shaped well of the limiting hop's r²SCAN height, length and mass. That leaves out the entropy and the number of equivalent hops, which can add two or more decades, and an error of 0.1 eV is 0.75 decades at 400 °C.", "one interstitial's passages over the highest saddle": {"100 °C": {"r²SCAN": -7.0, "PBEsol": -9.2, "RPBE": -7.6, "optB86b-vdW": -8.7}, "400 °C": {"r²SCAN": 1.7, "PBEsol": 0.5, "RPBE": 1.4, "optB86b-vdW": 0.7}, "800 °C": {"r²SCAN": 5.7, "PBEsol": 5.0, "RPBE": 5.5, "optB86b-vdW": 5.1}}}, "the lowest form, in r²SCAN": {"form": "The guest lies off the sites, 1.97 Å from the nearest.", "guest's nearest atoms' distances, Å": {"C": [2.05, 2.52], "Mo": [2.29, 2.3, 2.31, 2.34, 2.42, 2.43]}, "guest's Bader charge, e": -0.45, "guest's Bader volume, Å³": 10.8, "guest's moment, μB": 0.0, "relaxation volume, Å³": 11.2, "atoms around the guest (x y z from it, Å)": "C -2.05 0.04 -0.07; Mo -1.12 1.81 0.84; Mo -1.09 0.01 -2.03; Mo -1.19 -1.73 0.96; Mo 1.49 -0.02 1.81; Mo 1.44 1.68 -0.99; Mo 1.50 -1.61 -1.04; C 2.52 0.06 -0.08; C 0.16 -1.49 2.56; C 0.18 -2.97 -0.07; C 0.21 -1.49 -2.70; C 0.21 3.14 -0.09"}, "the highest saddle, in r²SCAN": {"on a hop in which": "the guest moves 3.57 Å", "guest's nearest atoms' distances, Å": {"C": [1.99, 2.04, 2.08], "Mo": [2.22, 2.22, 2.24, 2.43, 2.54]}, "guest's Bader charge, e": -0.07, "guest's Bader volume, Å³": 9.9, "guest's moment, μB": 0.0, "relaxation volume, Å³": 13.7, "atoms around the guest (x y z from it, Å)": "C -1.03 1.47 0.87; C 1.23 0.00 -1.63; C 1.16 -1.43 0.97; Mo 0.29 1.95 -1.01; Mo 0.28 -1.96 -1.01; Mo -0.13 -0.05 2.24; Mo -2.43 0.04 0.10; Mo 2.53 -0.06 0.06; Mo 0.06 -0.02 -3.35; Mo 0.08 2.98 1.81"}, "path": {"about": "Energies here are r²SCAN's with the quicker settings, over form A, which is the lowest with the final ones. These hops can be repeated without end, and each round advances the guest by 2.6 Å along [0 0 1] on average.", "forms": {"A": {"energy, eV": 0.0, "form": "The guest lies off the sites, 1.97 Å from the nearest."}}, "hops": [{"from": "A", "to": "A", "in which": "the guest moves 3.57 Å", "top, eV": 1.45}]}, "run_times": ["r²SCAN relaxation of the perfect supercell, in our DFT code (144 atoms): 133 s on 16 vCPUs (AMD EPYC).", "r²SCAN single points at the full cutoff, on the fine mesh with a search for lower electronic states, and on the coarse mesh, in our DFT code, 4 runs (144 to 145 atoms): 630 to 1,135 s each on 32 vCPUs (AMD EPYC, Intel Xeon).", "single points in PBEsol, RPBE, optB86b-vdW, in our DFT code, 2 runs (144 to 145 atoms): 348 to 1,260 s each on 8 vCPUs (AMD EPYC).", "relaxations of a reference crystal or molecule in each functional, in our DFT code, 8 runs (1 to 12 atoms): 5 to 75 s each on 8 vCPUs (AMD EPYC).", "a search for forms and paths with the learned potential PET-OMat-S 1.0, which only proposes structures (145 atoms): 2,453 s on 8 vCPUs (AMD EPYC).", "a stretch of the search for the lowest path, which is many r²SCAN relaxations and elastic bands, in our DFT code, 3 runs (145 atoms): 609 to 3,072 s each on 16 vCPUs (AMD EPYC).", "single points in HSE06, in our DFT code (145 atoms): 82 s on one H200."]}